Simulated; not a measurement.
{"reaction": "Ir(EtCp)(cod) + HCl → Ir(cod)Cl + EtCpH", "what": "Protolysis in the gas: the Cl of HCl takes the place of EtCp on Ir, and that leaves with its H.", "abbreviations": {"EtCpH": "1-ethylcyclopentadiene, C7H10", "EtCp": "ethylcyclopentadienyl, C7H9", "cod": "1,5-cyclooctadiene, C8H12"}, "about": "One reaction of two uncharged molecules in the gas. The first is a precursor for atomic layer or chemical vapour deposition, a fragment of one or the product of its earlier exchanges, and the other a co-reactant, etchant, by-product or radical that it may meet. Such reactions run where doses overlap, and are only analogues of those on a surface. The reaction was listed by rule, so the same pair may react faster in another way, and its molecules may never have been made. Each is taken as a monomer, though some, such as BH3 and many of Al's, dimerise. Formulas show which atoms are joined, and no multiple bonds.", "method": {"program": "PySCF 2.15.1, in Gaussian basis sets with density fitting. Elements beyond Kr have scalar-relativistic core potentials, and lighter ones no relativity.", "search": "The learned potential OrbMol-v2 searched each molecule's shapes, conformers and spins. It sought the path from random guesses with the bonds half made, and by drawing the free molecules together, and followed each saddle down on both sides. Isomers of one complex are taken to interconvert freely.", "structures": "The lowest few forms of each molecule and the lowest path's saddles were relaxed in ωB97X-D3(BJ), in def2-TZVP with def2-SVP on C and H. So were that path's intermediates, and the reactants' complex and the deepest one where the potential binds them by over 34 kJ/mol, in one whole spin. That functional also gave the harmonic vibrations (by finite differences), the dipoles, the Mayer bond orders and the Hirshfeld charges, whose free atoms are spherical, spin-restricted Hartree–Fock ones.", "energies": "Single points on those structures in def2-TZVPD, with no counterpoise correction. ωB97M-V is the main method, and each molecule has the spin that is lowest in it. Open shells are unrestricted, and so is a singlet saddle, pair's complex or molecule with a partly filled d shell, where ωB97X-D3(BJ) finds that lower. Those states were tested for stability only in that functional, from which the others start. The d⁰ molecules of Cr, Ru and Os were tested too, unless a doubt says otherwise, but are taken as open shells only where all four functionals prefer that by 8 kJ/mol or more, since exact exchange favours it. Other singlet molecules are restricted and untested. r²SCAN has no exact exchange, and usually puts barriers too low. Spin–orbit coupling is left out, but for the levels of free O, OH and halogen atoms, which are from separate first-order PBE0 runs in our DFT code.", "thermal_terms": "Ideal gases at 1 bar, of rigid rotors with unscaled harmonic vibrations, each in one conformer. The entropy of modes under about 100 cm⁻¹ is damped by Grimme's formula. All the methods share these terms.", "rates": "Transition-state theory from the free reactants over each saddle, with Eckart's tunnelling. That is in series with their meeting, as hard spheres 5 Å across, and with the products' parting, by detailed balance with such a meeting (or for a single product, with its falling apart at kT/h). They're forward rates, in the limit of high pressure, with any complex in a steady state. An error of 10 kJ/mol changes one eightfold at 300 °C. The shared entropies' error can be tenfold too, and isn't in the spread."}, "known_errors": ["Against measurements on small molecules, ωB97M-V missed three of our five marks. Its reaction enthalpies are off by 7 kJ/mol on average (8%) in 27 cases with no transition metal, which passed, and by 20 (24%) in 14 with one, which missed. Its 16 rates of abstraction are off threefold on average, which passed. Its 12 other rates are off twentyfold, and their changes between like cases by 106%, which missed. The worst are its only two of transition metals: Ti(NMe2)4 with NH3 is ten million times too slow, for no known reason, and Fe(CO)4 with H2, which changes spin, 20,000 times too fast. Its 20 activation energies are off by 7 kJ/mol (42%), which missed. In that order CCSD(T), which lacks that Ti case, is off by 6%, 16%, elevenfold, eightfold and 21%. Four more cases have no calculated rate. Nearly all the rates are of silanes and germanes, and none is of Mo, W, Ru, Rh or Ir, nor of an exchange between centres, a silylation, an addition to an oxo or a transfer of O.", "In 47 random cases with a rate, most of them small, a separate search from other random starts gave one over ten times higher in 1 (2%), by 300,000 times, and over ten times lower in 2.", "DFT refines only the potential's lowest saddle for a stage, unless that fails. "], "molecules": {"Ir(EtCp)(cod)": {"spin": "singlet", "reacting_bonds": ["Ir–C 2.21 Å, order 0.43; summed over that group's 5 donor atoms, 1.95"], "charges_e": ["Ir +0.19"], "dipole_D": 1.19, "symmetry_number": 1}, "HCl": {"spin": "singlet", "reacting_bonds": ["H–Cl 1.28 Å, order 0.99"], "dipole_D": 1.26, "symmetry_number": 1}, "Ir(cod)Cl": {"spin": "singlet", "reacting_bonds": ["Ir–Cl 2.29 Å, order 0.84"], "charges_e": ["Ir +0.24"], "dipole_D": 4.66, "symmetry_number": 1}, "EtCpH": {"spin": "singlet", "reacting_bonds": ["H–C 1.11 Å, order 0.92"], "dipole_D": 0.76, "symmetry_number": 1}}, "reaction_enthalpy_at_298_K_kJ_mol": {"ωB97M-V": 116.3, "PW6B95-D3(BJ)": 105.3, "PBE0-D3(BJ)": 105.0, "r²SCAN-D4": 91.6, "range": "24.7 kJ/mol, 24% of their mean size", "signs": "agree"}, "of_which_zero_point_kJ_mol": 7.7, "reaction_entropy_at_298_K_J_mol_K": 61.8, "ωB97M-V_reaction_free_energy_at_1_bar_kJ_mol": {"100 °C": 93.1, "200 °C": 86.8, "300 °C": 80.6, "400 °C": 74.6}, "paths": [{"whole_spin": "singlet", "tries": 256, "path": "The lowest found. A lower one may exist.", "stages": [{"saddle_between": "the reactants' complex and the products' complex, by descents on the potential, whose saddle is like this one", "imaginary_mode_cm-1": "310i", "enthalpy_over_the_free_reactants_at_298_K_kJ_mol": {"ωB97M-V": 100.7, "PW6B95-D3(BJ)": 89.4, "PBE0-D3(BJ)": 85.9, "r²SCAN-D4": 72.2, "range": "28.5 kJ/mol, 33% of their mean size", "signs": "agree"}, "of_which_zero_point_kJ_mol": 5.7, "entropy_at_298_K_J_mol_K": -148.4, "parting": ["Ir–C 2.20 Å, order 0.52; summed over that group's 5 donor atoms, 1.83", "H–Cl 1.95 Å, order 0.27"], "forming": ["Ir–Cl 3.50 Å, order 0.18", "H–C 1.20 Å, order 0.68"], "charge_on_the_first_reactants_atoms_e": 0.51, "structure_Å": "Ir 0.00 0.00 0.00; C 2.42 -3.19 -0.39; H 2.44 -4.25 -0.69; H 2.17 -2.59 -1.28; H 3.43 -2.92 -0.06; C 1.39 -2.97 0.72; H 1.66 -3.57 1.61; H 0.39 -3.32 0.43; C 1.24 -1.55 1.16; C 2.06 -0.45 0.84; H 2.94 -0.48 0.20; C 1.52 0.74 1.46; H 1.95 1.74 1.40; C 0.34 0.37 2.14; H -0.28 1.05 2.74; C 0.16 -1.11 2.10; H 0.06 -1.66 3.06; C -1.86 0.91 -0.47; H -2.45 0.85 0.46; C -0.83 1.89 -0.51; H -0.75 2.55 0.36; C -0.22 2.44 -1.78; H 0.69 2.99 -1.50; H -0.90 3.17 -2.25; C 0.15 1.32 -2.77; H 0.99 1.65 -3.41; H -0.69 1.12 -3.46; C 0.53 0.03 -2.05; H 1.58 -0.26 -2.15; C -0.41 -1.02 -1.80; H -0.02 -2.04 -1.74; C -1.87 -0.94 -2.21; H -2.36 -1.81 -1.75; H -1.97 -1.04 -3.31; C -2.55 0.34 -1.70; H -2.59 1.11 -2.48; H -3.59 0.11 -1.43; Cl -2.35 -2.45 0.83; H -0.87 -1.45 1.60"}], "lowest_complexes_found": [{"what": "the reactants' complex", "enthalpy_over_the_free_reactants_at_298_K_kJ_mol": {"ωB97M-V": -31.1, "PW6B95-D3(BJ)": -31.1, "PBE0-D3(BJ)": -33.0, "r²SCAN-D4": -33.1, "range": "2.0 kJ/mol, 6% of their mean size", "signs": "agree"}, "entropy_at_298_K_J_mol_K": -138.6, "parting": ["Ir–C 2.19 Å, order 0.48; summed over that group's 5 donor atoms, 1.97", "H–Cl 1.31 Å, order 0.87"], "forming": ["Ir–Cl 3.82 Å, order 0.04", "H–C 2.79 Å, order 0.00"], "charge_on_the_first_reactants_atoms_e": 0.05}]}], "rates": {"°C": [100, 200, 300, 400], "log10_rate_constant_cm3_per_molecule_and_s": {"ωB97M-V": [-28.3, -25.2, -23.1, -21.7], "PW6B95-D3(BJ)": [-26.7, -23.9, -22.1, -20.8], "PBE0-D3(BJ)": [-26.2, -23.5, -21.8, -20.5], "r²SCAN-D4": [-24.3, -22.0, -20.5, -19.5], "range": [4.0, 3.2, 2.6, 2.2]}, "ωB97M-V_log10_chance_per_collision": [-18.9, -15.8, -13.8, -12.4], "ωB97M-V_limited_at_300_°C_by": "a saddle", "ωB97M-V_tunnelling_factor_at_the_highest_saddle": [1.0, 1.0, 1.0, 1.0]}, "run_times": ["search over shapes, conformers and spins, with the learned potential OrbMol-v2 (37 atoms): 278 s on 16 vCPUs (AMD EPYC).", "ωB97X-D3(BJ) relaxations and vibrations, and single points in four functionals, in PySCF (37 atoms): 11,325 s on 16 vCPUs (AMD EPYC).", "search over shapes, conformers and spins, with the learned potential OrbMol-v2, 3 runs (2 to 22 atoms): 10 to 49 s each on 4 vCPUs (AMD EPYC, Intel Xeon).", "ωB97X-D3(BJ) relaxations and vibrations, and single points in four functionals, in PySCF, 2 runs (2 to 17 atoms): 8 to 633 s each on 4 vCPUs (AMD EPYC).", "ωB97X-D3(BJ) relaxations and vibrations, and single points in four functionals, in PySCF (22 atoms): 1,727 s on 8 vCPUs (AMD EPYC).", "search for a reaction's path, with the learned potential OrbMol-v2, 2 runs (39 atoms): 2,733 to 3,131 s each on 16 vCPUs (AMD EPYC).", "ωB97X-D3(BJ) saddle search and vibrations, and single points in four functionals, in PySCF (39 atoms): 8,043 s on 16 vCPUs (AMD EPYC).", "ωB97X-D3(BJ) relaxation of a complex, its vibrations, and single points in four functionals, in PySCF (39 atoms): 8,991 s on 16 vCPUs (AMD EPYC)."]}